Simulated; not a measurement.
{"series": "Ordered monolayers: R = 11-hydroxyundecyl; bare Co(0001); 3.81 molecules per nm²", "what_changes": "the head", "about": "These values are gathered from the members' own records, and the series may have further members that aren't given here. A pair of members is compared in the methods that have both. The methods disagree on it if two put it in opposite orders, each by more than any stated margin, and it's otherwise too close to tell if one is within that margin. Signs are counted likewise. A percentage is null where the mean size is within the margin. Agreement between methods doesn't show that they're right.", "quantities": [{"quantity": "the energy of the equation, per molecule, in eV", "methods_and_checks": ["Plane-wave PAW DFT in VASP 6.6.1, at 0 K with no vibrations. rev-vdW-DF2 relaxed the structures, and r²SCAN+rVV10, optB88-vdW and BEEF-vdW are single points on those. These calculations missed our marks against measured monolayers, as their changes of work function are off by 69 to 87%, mostly too negative, and their energies are unchecked. A second, harder search of 55 random layers found a packing over 0.1 eV lower for 3 of them, by up to 0.3 eV (16%). It moved their changes of work function, which depend strongly on the packing, by about 0.14 eV (12%) on average, and by up to 1.6 eV."], "members": [{"member": "R–COOH → RCOO* + ½ H₂", "rev-vdW-DF2": -1.92, "r²SCAN+rVV10": -1.99, "optB88-vdW": -2.39, "BEEF-vdW": -1.5}, {"member": "R–PO(OH)₂ → RPO₃H* + ½ H₂", "rev-vdW-DF2": -2.57, "r²SCAN+rVV10": -2.82, "optB88-vdW": -3.09, "BEEF-vdW": -1.73}, {"member": "R–SH → RS* + ½ H₂", "rev-vdW-DF2": -2.69, "r²SCAN+rVV10": -2.75, "optB88-vdW": -2.99, "BEEF-vdW": -1.94}], "agreement": {"margin": 0.1, "all methods": {"on_each_member's_sign": {"agree": 3, "disagree": 0}, "on_each_pair's_order": {"agree": 2, "disagree": 0, "too_close_to_tell": 1}}, "r²SCAN+rVV10 against rev-vdW-DF2": {"on_each_member's_sign": {"agree": 3, "disagree": 0}, "on_each_pair's_order": {"agree": 2, "disagree": 0, "too_close_to_tell": 1}, "mean_difference": -0.127, "mean_absolute_difference_as_percent_of_the_mean_size": 5.3, "mean_absolute_difference_in_changes_between_members_as_percent_of_their_mean_size": 24.7}, "optB88-vdW against rev-vdW-DF2": {"on_each_member's_sign": {"agree": 3, "disagree": 0}, "on_each_pair's_order": {"agree": 2, "disagree": 0, "too_close_to_tell": 1}, "mean_difference": -0.43, "mean_absolute_difference_as_percent_of_the_mean_size": 18.0, "mean_absolute_difference_in_changes_between_members_as_percent_of_their_mean_size": 28.6}, "BEEF-vdW against rev-vdW-DF2": {"on_each_member's_sign": {"agree": 3, "disagree": 0}, "on_each_pair's_order": {"agree": 3, "disagree": 0}, "mean_difference": 0.67, "mean_absolute_difference_as_percent_of_the_mean_size": 28.0, "mean_absolute_difference_in_changes_between_members_as_percent_of_their_mean_size": 54.5}}}, {"quantity": "the change of work function, in eV", "methods_and_checks": ["Plane-wave PAW DFT in VASP 6.6.1, at 0 K with no vibrations. rev-vdW-DF2 relaxed the structures, and r²SCAN+rVV10, optB88-vdW and BEEF-vdW are single points on those. These calculations missed our marks against measured monolayers, as their changes of work function are off by 69 to 87%, mostly too negative, and their energies are unchecked. A second, harder search of 55 random layers found a packing over 0.1 eV lower for 3 of them, by up to 0.3 eV (16%). It moved their changes of work function, which depend strongly on the packing, by about 0.14 eV (12%) on average, and by up to 1.6 eV."], "members": [{"member": "R–COOH → RCOO* + ½ H₂", "rev-vdW-DF2": -2.43, "r²SCAN+rVV10": -2.51, "optB88-vdW": -2.38, "BEEF-vdW": -2.25}, {"member": "R–PO(OH)₂ → RPO₃H* + ½ H₂", "rev-vdW-DF2": -1.71, "r²SCAN+rVV10": -1.79, "optB88-vdW": -1.66, "BEEF-vdW": -1.53}, {"member": "R–SH → RS* + ½ H₂", "rev-vdW-DF2": -1.5, "r²SCAN+rVV10": -1.59, "optB88-vdW": -1.45, "BEEF-vdW": -1.32}], "agreement": {"margin": 0.3, "all methods": {"on_each_member's_sign": {"agree": 3, "disagree": 0}, "on_each_pair's_order": {"agree": 2, "disagree": 0, "too_close_to_tell": 1}}, "r²SCAN+rVV10 against rev-vdW-DF2": {"on_each_member's_sign": {"agree": 3, "disagree": 0}, "on_each_pair's_order": {"agree": 2, "disagree": 0, "too_close_to_tell": 1}, "mean_difference": -0.0833, "mean_absolute_difference_as_percent_of_the_mean_size": 4.4, "mean_absolute_difference_in_changes_between_members_as_percent_of_their_mean_size": 1.1}, "optB88-vdW against rev-vdW-DF2": {"on_each_member's_sign": {"agree": 3, "disagree": 0}, "on_each_pair's_order": {"agree": 2, "disagree": 0, "too_close_to_tell": 1}, "mean_difference": 0.05, "mean_absolute_difference_as_percent_of_the_mean_size": 2.7, "mean_absolute_difference_in_changes_between_members_as_percent_of_their_mean_size": 0.0}, "BEEF-vdW against rev-vdW-DF2": {"on_each_member's_sign": {"agree": 3, "disagree": 0}, "on_each_pair's_order": {"agree": 2, "disagree": 0, "too_close_to_tell": 1}, "mean_difference": 0.18, "mean_absolute_difference_as_percent_of_the_mean_size": 9.6, "mean_absolute_difference_in_changes_between_members_as_percent_of_their_mean_size": 0.0}}}]}